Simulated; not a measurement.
{"formula": "Y4PS3", "space_group": "Cmmm", "property": "Bader charges", "method": {"name": "r²SCAN, with Bader's analysis of the density", "program": "our DFT code", "known_error": "In our tests on over 100 crystals, our DFT code's and VASP's mean charges of an element differed by 0.01 e in the median, and by about 0.3 e at most, in perchlorates, where our DFT code's match a calculation with all the electrons."}, "notes": ["A Bader charge is not an oxidation state: in a salt it's usually smaller, and in an alloy it also counts how the atoms share the space.", "Our own script averages the atoms' charges, and gives any maximum of the density on a bond between two like atoms of a non-metal or metalloid to those atoms.", "Electrons between the atoms, as in an electride, count as an atom's unless the density has a maximum there."], "values": {"mean_charges_e": {"Y": 1.77, "P": -2.11, "S": -1.65}, "mean_basin_volumes_Å3": {"Y": 15.2, "P": 29.4, "S": 27.5}}, "structure": {"cell": {"a": 7.881, "b": 11.144, "c": 3.936}, "sites": [["Y", "4g", 0.2579, 0, 0], ["Y", "4j", 0, 0.2547, 0.5], ["P", "2c", 0.5, 0, 0.5], ["S", "2d", 0, 0, 0.5], ["S", "4e", 0.25, 0.25, 0]], "relaxed_in": "r²SCAN", "starting_structure": "a guess, made by putting other elements into another crystal's structure, and relaxing or resizing it with learned potentials"}, "ground_state": {"method": "r²SCAN", "program": "our DFT code", "energy_above_hull_meV_per_atom": 1, "magnetic_order": "none"}, "run_times": {"this_property": ["Our DFT code, r²SCAN single point with Bader charges (8 atoms, 540 k-points): 27 s on 4 vCPUs (Intel Xeon)."]}}